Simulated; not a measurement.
{"reaction": "SiH2Cl2 + HN(CH3)2 → SiH2ClN(CH3)2 + HCl", "what": "Protolysis in the gas: the N(CH3)2 of HN(CH3)2 takes the place of Cl on Si, and that leaves with its H.", "about": "One reaction of two uncharged molecules in the gas. The first is a precursor for atomic layer or chemical vapour deposition, a fragment of one or the product of its earlier exchanges, and the other a co-reactant, etchant, by-product or radical that it may meet. Such reactions run where doses overlap, and are only analogues of those on a surface. The reaction was listed by rule, so the same pair may react faster in another way, and its molecules may never have been made. Each is taken as a monomer, though some, such as BH3 and many of Al's, dimerise. Formulas show which atoms are joined, and no multiple bonds.", "method": {"program": "PySCF 2.15.1, in Gaussian basis sets with density fitting. Elements beyond Kr have scalar-relativistic core potentials, and lighter ones no relativity.", "search": "The learned potential OrbMol-v2 searched each molecule's shapes, conformers and spins. It sought the path from random guesses with the bonds half made, and by drawing the free molecules together, and followed each saddle down on both sides. Isomers of one complex are taken to interconvert freely.", "structures": "The lowest few forms of each molecule and the lowest path's saddles were relaxed in ωB97X-D3(BJ), in def2-TZVP with def2-SVP on C and H. So were that path's intermediates, and the reactants' complex and the deepest one where the potential binds them by over 34 kJ/mol, in one whole spin. That functional also gave the harmonic vibrations (by finite differences), the dipoles, the Mayer bond orders and the Hirshfeld charges, whose free atoms are spherical, spin-restricted Hartree–Fock ones.", "energies": "Single points on those structures in def2-TZVPD, with no counterpoise correction. ωB97M-V is the main method, and each molecule has the spin that is lowest in it. Open shells are unrestricted, and so is a singlet saddle, pair's complex or molecule with a partly filled d shell, where ωB97X-D3(BJ) finds that lower. Those states were tested for stability only in that functional, from which the others start. The d⁰ molecules of Cr, Ru and Os were tested too, unless a doubt says otherwise, but are taken as open shells only where all four functionals prefer that by 8 kJ/mol or more, since exact exchange favours it. Other singlet molecules are restricted and untested. r²SCAN has no exact exchange, and usually puts barriers too low. Spin–orbit coupling is left out, but for the levels of free O, OH and halogen atoms, which are from separate first-order PBE0 runs in our DFT code.", "CCSD(T)": "On restricted Hartree–Fock orbitals with a frozen core, in def2-TZVPP, plus MP2's change on going to def2-QZVPP. It isn't extrapolated to a complete basis. Transition metals' outer s and p shells, and the d shells of Ga to Br and In to I, are correlated in these valence bases with no counterpoise correction, which overbinds their saddles and complexes (by up to 26 kJ/mol, or 39%, in a few tests in MP2).", "thermal_terms": "Ideal gases at 1 bar, of rigid rotors with unscaled harmonic vibrations, each in one conformer. The entropy of modes under about 100 cm⁻¹ is damped by Grimme's formula. All the methods share these terms.", "rates": "Transition-state theory from the free reactants over each saddle, with Eckart's tunnelling. That is in series with their meeting, as hard spheres 5 Å across, and with the products' parting, by detailed balance with such a meeting (or for a single product, with its falling apart at kT/h). They're forward rates, in the limit of high pressure, with any complex in a steady state. An error of 10 kJ/mol changes one eightfold at 300 °C. The shared entropies' error can be tenfold too, and isn't in the spread."}, "known_errors": ["Against measurements on small molecules, ωB97M-V missed three of our five marks. Its reaction enthalpies are off by 7 kJ/mol on average (8%) in 27 cases with no transition metal, which passed, and by 20 (24%) in 14 with one, which missed. Its 16 rates of abstraction are off threefold on average, which passed. Its 12 other rates are off twentyfold, and their changes between like cases by 106%, which missed. The worst are its only two of transition metals: Ti(NMe2)4 with NH3 is ten million times too slow, for no known reason, and Fe(CO)4 with H2, which changes spin, 20,000 times too fast. Its 20 activation energies are off by 7 kJ/mol (42%), which missed. In that order CCSD(T), which lacks that Ti case, is off by 6%, 16%, elevenfold, eightfold and 21%. Four more cases have no calculated rate. Nearly all the rates are of silanes and germanes, and none is of Mo, W, Ru, Rh or Ir, nor of an exchange between centres, a silylation, an addition to an oxo or a transfer of O.", "In 47 random cases with a rate, most of them small, a separate search from other random starts gave one over ten times higher in 1 (2%), by 300,000 times, and over ten times lower in 2.", "DFT refines only the potential's lowest saddle for a stage, unless that fails. "], "molecules": {"SiH2Cl2": {"spin": "singlet", "reacting_bonds": ["Si–Cl 2.04 Å, order 1.18"], "charges_e": ["Si +0.35"], "dipole_D": 1.23, "symmetry_number": 2}, "HN(CH3)2": {"spin": "singlet", "reacting_bonds": ["H–N 1.01 Å, order 0.98"], "dipole_D": 1.07, "symmetry_number": 1}, "SiH2ClN(CH3)2": {"spin": "singlet", "reacting_bonds": ["Si–N 1.70 Å, order 1.21"], "charges_e": ["Si +0.36"], "dipole_D": 2.21, "symmetry_number": 1}, "HCl": {"spin": "singlet", "reacting_bonds": ["H–Cl 1.28 Å, order 0.99"], "dipole_D": 1.26, "symmetry_number": 1}}, "reaction_enthalpy_at_298_K_kJ_mol": {"ωB97M-V": 19.7, "PW6B95-D3(BJ)": 22.5, "PBE0-D3(BJ)": 22.2, "r²SCAN-D4": 22.7, "CCSD(T)": 17.4, "range": "5.3 kJ/mol, 25% of their mean size", "signs": "agree"}, "of_which_zero_point_kJ_mol": -11.3, "reaction_entropy_at_298_K_J_mol_K": -18.4, "ωB97M-V_reaction_free_energy_at_1_bar_kJ_mol": {"100 °C": 27.0, "200 °C": 29.2, "300 °C": 31.3, "400 °C": 33.4}, "paths": [{"whole_spin": "singlet", "tries": 128, "path": "The lowest found. A lower one may exist.", "stages": [{"imaginary_mode_cm-1": "222i", "enthalpy_over_the_free_reactants_at_298_K_kJ_mol": {"ωB97M-V": 2.3, "PW6B95-D3(BJ)": 8.9, "PBE0-D3(BJ)": -6.2, "r²SCAN-D4": -9.1, "CCSD(T)": 2.0, "range": "18.0 kJ/mol, of values near zero", "signs": "differ"}, "of_which_zero_point_kJ_mol": -7.0, "entropy_at_298_K_J_mol_K": -166.7, "parting": ["Si–Cl 3.31 Å, order 0.11", "H–N 1.24 Å, order 0.45"], "forming": ["Si–N 1.78 Å, order 0.93", "H–Cl 1.58 Å, order 0.60"], "charge_on_the_first_reactants_atoms_e": -0.26, "structure_Å": "Cl 0.00 0.00 0.00; Si -0.52 -2.36 2.26; H -1.10 -2.98 1.06; H -1.27 -1.23 2.85; Cl -0.29 -3.81 3.70; C 1.81 -1.07 2.94; H 2.71 -0.58 2.53; H 1.14 -0.28 3.33; H 2.09 -1.75 3.75; N 1.12 -1.79 1.85; H 0.76 -0.95 1.00; C 1.97 -2.78 1.18; H 1.42 -3.21 0.33; H 2.87 -2.29 0.79; H 2.26 -3.59 1.87"}], "lowest_complexes_found": [{"what": "the reactants' complex", "enthalpy_over_the_free_reactants_at_298_K_kJ_mol": {"ωB97M-V": -37.7, "PW6B95-D3(BJ)": -34.8, "PBE0-D3(BJ)": -39.3, "r²SCAN-D4": -36.7, "range": "4.5 kJ/mol, 12% of their mean size", "signs": "agree"}, "entropy_at_298_K_J_mol_K": -159.5, "parting": ["Si–Cl 2.08 Å, order 1.06", "H–N 1.02 Å, order 0.95"], "forming": ["Si–N 2.20 Å, order 0.41", "H–Cl 2.80 Å, order 0.00"], "charge_on_the_first_reactants_atoms_e": -0.26}]}], "rates": {"°C": [100, 200, 300, 400], "log10_rate_constant_cm3_per_molecule_and_s": {"ωB97M-V": [-15.5, -15.3, -15.1, -15.0], "PW6B95-D3(BJ)": [-16.4, -16.0, -15.7, -15.5], "PBE0-D3(BJ)": [-14.4, -14.4, -14.4, -14.3], "r²SCAN-D4": [-14.1, -14.1, -14.1, -14.1], "CCSD(T)": [-15.5, -15.3, -15.1, -15.0], "range": [2.3, 1.9, 1.6, 1.4]}, "ωB97M-V_log10_chance_per_collision": [-6.1, -6.0, -5.8, -5.7], "ωB97M-V_limited_at_300_°C_by": "a saddle", "ωB97M-V_tunnelling_factor_at_the_highest_saddle": [1.0, 1.0, 1.0, 1.0]}, "run_times": ["search over shapes, conformers and spins, with the learned potential OrbMol-v2, 4 runs (2 to 13 atoms): 10 to 32 s each on 4 vCPUs (AMD EPYC, Intel Xeon).", "ωB97X-D3(BJ) relaxations and vibrations, and single points in four functionals, in PySCF, 3 runs (2 to 10 atoms): 8 to 95 s each on 4 vCPUs (AMD EPYC).", "ωB97X-D3(BJ) relaxations and vibrations, and single points in four functionals, in PySCF (13 atoms): 227 s on 8 vCPUs (Intel Xeon).", "search for a reaction's path, with the learned potential OrbMol-v2, 2 runs (15 atoms): 309 to 349 s each on 16 vCPUs (AMD EPYC).", "ωB97X-D3(BJ) saddle search and vibrations, and single points in four functionals, in PySCF (15 atoms): 936 s on 8 vCPUs (AMD EPYC).", "ωB97X-D3(BJ) relaxation of a complex, its vibrations, and single points in four functionals, in PySCF (15 atoms): 1,055 s on 8 vCPUs (AMD EPYC).", "CCSD(T) in a triple-zeta basis, and MP2 in that and a quadruple-zeta one, in PySCF (15 atoms): 1,157 s on 16 vCPUs (AMD EPYC).", "CCSD(T) in a triple-zeta basis, and MP2 in that and a quadruple-zeta one, in PySCF, 3 runs (2 to 10 atoms): 4 to 91 s each on 4 vCPUs (AMD EPYC).", "CCSD(T) in a triple-zeta basis, and MP2 in that and a quadruple-zeta one, in PySCF (13 atoms): 1,126 s on 8 vCPUs (AMD EPYC)."]}